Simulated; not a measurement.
{"formula": "MgZn3W4O16", "space_group": "P2", "property": "effective masses", "method": {"name": "r²SCAN without spin–orbit coupling or phonons, as the bare bands' conductivity masses, averaged over each edge's carriers at 300 K", "program": "The DFT code and BoltzTraP2 26.3.1", "known_error": "We have no test on bands as narrow as its holes', whose masses depend strongly on the functional, and whose real carriers often hop as small polarons, while in our tests the electrons' masses of 12 semiconductors were 8% off HSE06's."}, "notes": ["A carrier's mass is the harmonic mean over directions.", "The distance to the next band is the least at one k-point, among the states within 0.1 eV of the edge.", "The calculated cell is nearly 2 copies of a smaller one. That folds the bands, so the next band can be the same one, brought from another wavevector.", "The remaining notes are on the crystal's structure and ground state.", "In a wide-gap oxide of Ti, V, Nb, Ta, Mo or W, the gap in r²SCAN is typically 0 to 15% below the measured edge of absorption, by our tests."], "values": {"electron_mass_mₑ": 1.8, "electron_masses_by_direction_mₑ": {"along b": 1.2, "at 10° from the normal to the bc plane": 1.7, "at 10° from c": 3.2}, "electron_density_of_states_mass_mₑ": 1.7, "effective_density_of_conduction_states_at_300_K_per_cm3": 5.7e+19, "distance_to_the_next_conduction_band_eV": 0.28, "hole_mass_mₑ": 3.4, "hole_masses_by_direction_mₑ": {"at 11° from [10−1]": 2.1, "along b": 4.1, "at 12° from [101]": 5.5}, "hole_density_of_states_mass_mₑ": 6.7, "effective_density_of_valence_states_at_300_K_per_cm3": 4.4e+20, "distance_to_the_next_valence_band_eV": 0.01}, "structure": {"cell": {"a": 6.757, "b": 5.714, "c": 6.815, "beta": 92.84}, "sites": [["Mg", "1a", 0, 0.0008, 0], ["Zn", "1d", 0.5, 0.0108, 0.5], ["Zn", "2e", 0.2513, 0.6512, 0.7499], ["W", "1b", 0, 0.1482, 0.5], ["W", "1c", 0.5, 0.1477, 0], ["W", "2e", 0.2488, 0.5138, 0.2502], ["O", "2e", 0.0456, 0.7092, 0.1969], ["O", "2e", 0.0491, 0.2247, 0.2353], ["O", "2e", 0.2012, 0.4382, 0.5156], ["O", "2e", 0.2047, 0.9552, 0.5519], ["O", "2e", 0.2957, 0.9554, 0.9484], ["O", "2e", 0.2981, 0.4375, 0.985], ["O", "2e", 0.4517, 0.2255, 0.2651], ["O", "2e", 0.4536, 0.7066, 0.3018]], "relaxed_in": "r²SCAN", "starting_structure": "a guess, made by putting other elements into another crystal's structure, and relaxing or resizing it with learned potentials"}, "ground_state": {"method": "r²SCAN", "program": "dft", "energy_above_hull_meV_per_atom": 0, "magnetic_order": "none"}, "run_times": {"this_property": ["r²SCAN single point with band energies, 5 runs (24 atoms, 36 k-points): from 19 s (bands at 60 k-points) to 60 s (bands at 265 k-points) on 16 vCPUs (AMD EPYC), summing to 3.6 min.", "BoltzTraP2, band interpolation and Boltzmann transport (24 atoms, 8 bands, 572 irreducible k-points): 5 s on 4 vCPUs (Intel Xeon).", "Together these used 58 vCPU-minutes."]}}